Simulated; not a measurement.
{"material": "Fm-3m SrF₂(110) on Pmc2₁ ScAlN₂(010) [wurtzite (10-10)]", "family": "junctions of semiconductors and insulators", "design": {"substrate": "ScAlN2", "film": "SrF2", "fit": 1}, "method": "One abrupt interface between two stoichiometric slabs in vacuum, at 0 K, with the film strained to the substrate. Indices are on the axes of each space group's standard setting. Each crystal was relaxed beforehand in r²SCAN+rVV10 in VASP. The learned potential PET-MAD ranked its faces and endings, and with D3 chose the arrangement, and but for magnetic metals and some other magnets set the film's thinning and inner displacements and each slab's far face, which DFT holds as they are. r²SCAN+rVV10 in our DFT code (PAW, 480 eV, dipole correction) relaxed up to 6 Å on each side of the interface, and the same atoms of each slab alone, for up to three pairs of endings. The values are those of the pair with the highest work of separation less the cost of its two cuts, which is the potential's less what the bare slabs gain in DFT. Band edges are those of the unstrained bulk crystals in HSE06, plus any spin–orbit shift from r²SCAN in VASP, lined up by the atoms' potentials in each slab's middle, and followed to the interface along any field there.", "check_against_measurements": {"summary": "The valence offsets were compared with published measurements on 103 pairs, whatever face was measured, and the conduction offsets on 40, many of them derived from measured gaps. They were 0.91 and 0.93 eV off (root mean square). Half of the valence offsets were within 0.38 eV, but 19 missed by over 1 eV, and the worst by 3.9 eV. Sorted afterwards, those with a face that is said to be made neutral by a partly filled plane, or with a warning of a field, did no better than predicting no change, and those with a gap of over 6 eV were about 1.2 eV off. The work and the dipole are unchecked. About a fifth of the library was added after this comparison: most of its magnets, ordered alloys and semimetals, every crystal of over 24 atoms, and those with Pr, Nd or a noble gas.", "properties": {"valence offset": {"bar": "missed, with a mean error in a change of 0.92 eV, against a bar of 0.35 and 1.76 for predicting no change", "least_change_taken_as_resolved": "0.95 eV"}, "conduction offset": {"bar": "missed, with a mean error in a change of 0.70 eV, against a bar of 0.35 and 1.42 for predicting no change", "least_change_taken_as_resolved": "0.95 eV"}}}, "known_limit": "Our DFT code often warns that a k-mesh, which is shifted off Γ, lacks the crystal's symmetry. For 107 bulk crystals with that warning, the HSE06 gaps were within 0.1 eV of VASP's. Its effect on the slabs is untested.", "warnings": ["Under this face, ScAlN₂'s ordered cell has planes with unlike shares of Sc and Al, where a random alloy's are alike. So its bare levels and the values belong to this ordering and ending, and needn't be the alloy's.", "ScAlN₂ is a small ordered cell, which stands for a crystal whose mixed atoms are usually disordered. Its gap and band edges may differ from a random one's by a few tenths of an eV.", "Nothing tests how far the two crystals would react in time, or whether this interface could be grown. Other faces, endings or oxygen contents can give very different values."], "caution": "Some of these results are doubtful; see the notes after them.", "substrate": {"formula": "ScAlN2", "space_group": "Pmc2_1", "lattice_lengths_A": [3.322, 5.916, 4.934], "face": "(010)", "cells_in_the_ending": 1, "outer_planes_before_relaxing": "ScN, AlN at 1.0 Å, AlN at 2.8 Å", "on_the_relaxed_bare_face": "each element's outermost atom lies at a depth of 0.0 Å for Sc, 0.0 Å for N and 0.9 Å for Al", "hse06_gap_eV": 4.21, "r2scan_rvv10_gap_without_spin_orbit_coupling_eV": 3.37, "spin_orbit_coupling_included": false, "bare_ionisation_energy_eV": 4.51, "bare_electron_affinity_eV": 0.3}, "film": {"formula": "SrF2", "space_group": "Fm-3m", "lattice_lengths_A": [5.774, 5.774, 5.774], "face": "(110)", "cells_in_the_ending": 1, "outer_planes_before_relaxing": "SrF₂, SrF₂ at 2.0 Å", "on_the_relaxed_bare_face": "each element's outermost atom lies at a depth of 0.0 Å for F and 0.1 Å for Sr", "note": "The lattice lengths are the unstrained crystal's, and the bare levels the strained film's.", "hse06_gap_eV": 9.07, "r2scan_rvv10_gap_without_spin_orbit_coupling_eV": 7.5, "spin_orbit_coupling_included": true, "bare_ionisation_energy_eV": 8.64, "bare_electron_affinity_eV": -0.44}, "fit": "2 cells of SrF₂(110) on 3 of ScAlN₂(010), with [001] along [10-1], in 49.2 Å² and 150 atoms; the film is strained by +4.7% and −0.4% in the plane and −1.7% along its normal", "values": {"valence_offset_eV": -4.44, "conduction_offset_eV": 0.43, "work_of_separation_J_per_m2": 1.17, "shortest_distance_across_A": 2.11, "interface_dipole_eV": -0.31, "alignment": "straddling (type I), with the lower conduction edge in ScAlN₂ and the higher valence edge in ScAlN₂"}, "standard_errors": {}, "definitions": {"valence_offset_eV": "The film's valence edge less the substrate's.", "conduction_offset_eV": "The film's conduction edge less the substrate's.", "work_of_separation_J_per_m2": "The energy to part the interface into two relaxed slabs, with the film still strained.", "shortest_distance_across_A": "The shortest distance between an atom of the substrate and one of the film.", "interface_dipole_eV": "How far joining raises the film's levels against the substrate's, from where a common vacuum level puts them."}, "search": ["the learned potential PET-MAD, with D3's dispersion, relaxed 32 placings, and has a work of separation of 1.27 J/m² for this one", "ScAlN₂ ends, before relaxing and in one cell of its face, in ScN, AlN at 1.0 Å, AlN at 2.8 Å", "SrF₂ ends, before relaxing and in one cell of its face, in SrF₂, SrF₂ at 2.0 Å", "ScAlN₂'s indices are on its ordered cell's axes, and its (010) is the (10-10) face of its parent wurtzite"], "other_endings": [], "bonding": "shortest distance across 2.11 Å (F–Sc, the film's atom first); contacts within 1.17 times their covalent radii and 0.7 Å of both atoms' shortest: F–Sc 8.1 per nm² at 2.11–2.41 Å, Sr–N 8.1 per nm² at 2.63–3.07 Å, Sr–Al 4.1 per nm² at 3.14–3.24 Å", "structure": {"cell_A": [[3.322, 4.934, 0.0], [-6.643, 4.934, 0.0], [0.0, 0.0, 53.76]], "symbols": "Sc N Al N N Al N Sc Sc N Al N N Al N Sc Sc N Al N N Al N Sc Sc N Al N N Al N Sc Sc N Al N N Al N Sc Sc N Al N N Al N Sc Sc N Al N N Al N Sc Sc N Al N N Al N Sc Sc N Al N N Al N Sc Sc N Al N N Al N Sc Sc N Al N N Al N Sc Sc N Al N N Al N Sc Sr F F Sr F F Sr F F Sr F F Sr F F Sr F F Sr F F Sr F F Sr F F Sr F F Sr F F Sr F F Sr F F Sr F F Sr F F Sr F F Sr F F Sr F F", "substrate_atoms": 96, "positions_from_the_learned_potential_A": [[-3.33, 4.9, 6.94], [-3.33, 7.8, 6.97], [-1.67, 7.37, 7.8], [-1.67, 5.45, 7.95], [-1.67, 7.9, 9.62], [-4.99, 4.84, 9.74], [-3.33, 5.24, 10.64], [-3.33, 7.41, 10.69], [-3.32, 4.94, 12.76], [-3.32, 7.71, 12.81], [-1.66, 7.31, 13.73], [-1.66, 5.43, 13.85], [-1.66, 7.9, 15.5], [-4.98, 4.84, 15.62], [-3.32, 5.24, 16.55], [-3.32, 7.4, 16.6], [-3.32, 4.94, 18.67], [-3.32, 7.71, 18.72], [-1.66, 7.31, 19.65], [-1.66, 5.43, 19.77], [-1.66, 7.9, 21.42], [-4.98, 4.84, 21.54], [-3.32, 5.24, 22.47], [-3.32, 7.4, 22.51], [-3.31, 4.95, 24.59], [-3.31, 7.7, 24.63], [-1.66, 7.33, 25.6], [-1.67, 5.46, 25.69], [-1.68, 7.88, 27.43], [-5.02, 4.88, 27.48], [-3.37, 5.23, 28.45], [-3.37, 7.32, 28.47], [-3.33, 9.84, 6.94], [-0.01, 2.86, 6.97], [-4.99, 7.37, 7.8], [-4.99, 5.45, 7.95], [1.66, 2.97, 9.62], [1.66, 4.84, 9.74], [-0.0, 0.31, 10.64], [-0.0, 2.47, 10.69], [-0.0, 0.0, 12.76], [-0.0, 2.77, 12.81], [-4.98, 7.31, 13.73], [-4.98, 5.43, 13.85], [1.66, 2.96, 15.5], [1.66, 4.84, 15.62], [-0.0, 0.31, 16.55], [-0.0, 2.47, 16.6], [-0.0, 0.0, 18.67], [-0.0, 2.77, 18.72], [-4.98, 7.31, 19.65], [-4.98, 5.43, 19.77], [1.66, 2.96, 21.42], [1.66, 4.84, 21.54], [-0.0, 0.31, 22.47], [-0.0, 2.47, 22.51], [-6.62, 4.92, 24.56], [0.02, 2.77, 24.62], [-4.97, 7.3, 25.55], [-4.98, 5.41, 25.67], [1.73, 2.97, 27.31], [1.73, 4.88, 27.37], [-0.01, 0.47, 28.35], [-0.06, 2.63, 28.32], [-0.01, 4.9, 6.94], [-3.33, 2.86, 6.97], [-1.67, 2.43, 7.8], [1.65, 5.45, 7.95], [-1.67, 2.97, 9.62], [-1.67, 4.84, 9.74], [-0.0, 5.24, 10.64], [-3.33, 2.47, 10.69], [-0.0, 4.94, 12.76], [-3.32, 2.77, 12.81], [-1.66, 2.38, 13.73], [1.66, 5.43, 13.85], [-1.66, 2.96, 15.5], [-1.66, 4.84, 15.62], [-0.0, 5.24, 16.55], [-3.32, 2.47, 16.6], [-0.0, 4.94, 18.67], [-3.32, 2.77, 18.72], [-1.66, 2.38, 19.65], [1.66, 5.43, 19.77], [-1.66, 2.96, 21.42], [-1.66, 4.84, 21.54], [-0.0, 5.24, 22.47], [-3.32, 2.47, 22.51], [-0.02, 4.94, 24.59], [-3.34, 2.78, 24.62], [-1.66, 2.38, 25.5], [1.68, 5.43, 25.59], [-1.7, 3.0, 27.23], [-1.68, 4.89, 27.49], [0.09, 5.21, 28.29], [0.05, 7.34, 28.42], [-1.33, 1.7, 46.68], [-2.2, 4.04, 46.81], [-0.46, 6.75, 46.82], [-1.33, 5.4, 44.92], [1.16, 5.38, 44.81], [-0.5, 2.95, 44.81], [-1.33, 1.7, 42.81], [-2.15, 4.15, 42.85], [-0.51, 6.65, 42.85], [-1.33, 5.4, 40.83], [1.16, 5.38, 40.83], [-0.51, 2.95, 40.83], [-1.33, 1.7, 38.82], [-2.16, 4.15, 38.82], [-0.51, 6.65, 38.82], [-1.33, 5.4, 36.82], [1.16, 5.38, 36.82], [-0.51, 2.95, 36.82], [-1.31, 1.71, 34.79], [-2.21, 4.24, 34.81], [-0.47, 6.69, 34.79], [-1.28, 5.48, 32.89], [1.18, 5.3, 32.76], [-0.5, 3.19, 33.0], [1.75, 5.52, 30.47], [-1.44, 2.85, 29.91], [-0.6, 7.06, 30.48], [-4.65, 4.16, 46.68], [-5.53, 6.51, 46.81], [2.86, 4.29, 46.82], [-4.66, 7.86, 44.92], [-2.16, 7.84, 44.81], [-3.82, 5.42, 44.81], [-4.66, 4.16, 42.81], [-5.48, 6.62, 42.85], [2.81, 4.18, 42.85], [-4.66, 7.86, 40.83], [-2.16, 7.85, 40.83], [-3.83, 5.42, 40.83], [-4.66, 4.16, 38.82], [-5.48, 6.61, 38.82], [2.81, 4.18, 38.82], [-4.66, 7.86, 36.82], [-2.16, 7.85, 36.82], [-3.83, 5.42, 36.82], [-4.67, 4.14, 34.84], [-5.46, 6.51, 34.8], [2.78, 4.13, 34.77], [-4.73, 7.7, 32.85], [-2.15, 7.91, 32.76], [-3.67, 5.38, 32.64], [-4.75, 4.39, 30.74], [0.58, 1.25, 31.39], [-3.78, 8.13, 30.44]], "relaxed_positions_A": [[-3.33, 4.9, 6.94], [-3.33, 7.8, 6.97], [-1.67, 7.37, 7.8], [-1.67, 5.45, 7.95], [-1.67, 7.9, 9.62], [-4.99, 4.84, 9.74], [-3.33, 5.24, 10.64], [-3.33, 7.41, 10.69], [-3.32, 4.94, 12.76], [-3.32, 7.71, 12.81], [-1.66, 7.31, 13.73], [-1.66, 5.43, 13.85], [-1.66, 7.9, 15.5], [-4.98, 4.84, 15.62], [-3.32, 5.24, 16.55], [-3.32, 7.4, 16.6], [-3.32, 4.94, 18.67], [-3.32, 7.71, 18.72], [-1.66, 7.31, 19.65], [-1.66, 5.43, 19.77], [-1.66, 7.9, 21.42], [-4.98, 4.84, 21.54], [-3.32, 5.24, 22.47], [-3.32, 7.4, 22.51], [-3.29, 4.94, 24.59], [-3.29, 7.7, 24.64], [-1.65, 7.32, 25.6], [-1.65, 5.45, 25.7], [-1.66, 7.87, 27.43], [-5.0, 4.86, 27.47], [-3.35, 5.22, 28.45], [-3.36, 7.3, 28.47], [-3.33, 9.84, 6.94], [-0.01, 2.86, 6.97], [-4.99, 7.37, 7.8], [-4.99, 5.45, 7.95], [1.66, 2.97, 9.62], [1.66, 4.84, 9.74], [-0.0, 0.31, 10.64], [-0.0, 2.47, 10.69], [0.0, 0.0, 12.76], [0.0, 2.77, 12.81], [-4.98, 7.31, 13.73], [-4.98, 5.43, 13.85], [1.66, 2.96, 15.5], [1.66, 4.84, 15.62], [0.0, 0.31, 16.55], [0.0, 2.47, 16.6], [0.0, 0.0, 18.67], [0.0, 2.77, 18.72], [-4.98, 7.31, 19.65], [-4.98, 5.43, 19.77], [1.66, 2.96, 21.42], [1.66, 4.84, 21.54], [0.0, 0.31, 22.47], [0.0, 2.47, 22.51], [-6.61, 4.92, 24.56], [0.04, 2.78, 24.62], [-4.95, 7.29, 25.55], [-4.96, 5.41, 25.68], [1.74, 2.96, 27.32], [1.75, 4.86, 27.39], [0.02, 0.45, 28.4], [-0.03, 2.62, 28.34], [-0.01, 4.9, 6.94], [-3.33, 2.86, 6.97], [-1.67, 2.43, 7.8], [1.65, 5.45, 7.95], [-1.67, 2.97, 9.62], [-1.67, 4.84, 9.74], [-0.0, 5.24, 10.64], [-3.33, 2.47, 10.69], [0.0, 4.94, 12.76], [-3.32, 2.77, 12.81], [-1.66, 2.38, 13.73], [1.66, 5.43, 13.85], [-1.66, 2.96, 15.5], [-1.66, 4.84, 15.62], [0.0, 5.24, 16.55], [-3.32, 2.47, 16.6], [0.0, 4.94, 18.67], [-3.32, 2.77, 18.72], [-1.66, 2.38, 19.65], [1.66, 5.43, 19.77], [-1.66, 2.96, 21.42], [-1.66, 4.84, 21.54], [0.0, 5.24, 22.47], [-3.32, 2.47, 22.51], [0.01, 4.94, 24.59], [-3.32, 2.78, 24.63], [-1.64, 2.37, 25.5], [1.7, 5.43, 25.62], [-1.66, 2.98, 27.24], [-1.66, 4.87, 27.5], [0.11, 5.21, 28.32], [0.07, 7.34, 28.42], [-1.38, 1.73, 46.58], [-2.25, 4.07, 46.71], [-0.51, 6.78, 46.72], [-1.38, 5.43, 44.82], [1.11, 5.41, 44.71], [-0.55, 2.98, 44.71], [-1.38, 1.73, 42.71], [-2.2, 4.18, 42.75], [-0.56, 6.68, 42.75], [-1.38, 5.43, 40.73], [1.12, 5.41, 40.73], [-0.55, 2.98, 40.73], [-1.38, 1.73, 38.72], [-2.2, 4.18, 38.72], [-0.55, 6.68, 38.72], [-1.38, 5.43, 36.72], [1.12, 5.41, 36.72], [-0.55, 2.98, 36.72], [-1.36, 1.74, 34.66], [-2.25, 4.26, 34.73], [-0.53, 6.71, 34.7], [-1.33, 5.52, 32.75], [1.11, 5.31, 32.73], [-0.55, 3.24, 32.93], [1.72, 5.49, 30.46], [-1.41, 2.82, 29.92], [-0.62, 7.09, 30.48], [-4.7, 4.2, 46.58], [-5.57, 6.54, 46.71], [2.82, 4.32, 46.72], [-4.7, 7.9, 44.82], [-2.21, 7.88, 44.71], [-3.87, 5.45, 44.71], [-4.7, 4.2, 42.71], [-5.52, 6.65, 42.75], [2.76, 4.21, 42.75], [-4.7, 7.9, 40.73], [-2.2, 7.88, 40.73], [-3.88, 5.45, 40.73], [-4.7, 4.2, 38.72], [-5.53, 6.65, 38.72], [2.77, 4.21, 38.72], [-4.7, 7.9, 36.72], [-2.2, 7.88, 36.72], [-3.88, 5.45, 36.72], [-4.72, 4.18, 34.7], [-5.51, 6.54, 34.76], [2.73, 4.15, 34.71], [-4.79, 7.71, 32.79], [-2.23, 7.92, 32.7], [-3.72, 5.39, 32.61], [-4.8, 4.42, 30.67], [0.46, 1.09, 31.61], [-3.92, 8.04, 30.41]], "largest_force_eV_per_A": 0.067}, "notes_on_the_results": {"warnings": ["The joined cell has rearranged, moving an atom of F in SrF₂ by 1.8 Å, and another search could end elsewhere.", "The crystals have begun to react or mix, and the values include that. These atoms have lost at least half of their shortest bonds to their own crystal, and are bonded to the other: 1 F of SrF₂ (from Sr to Sc)."]}, "run_times": ["structure search with the learned potential PET-MAD and D3 (150 atoms): 280 s on 16 vCPUs (AMD EPYC).", "r²SCAN+rVV10 potentials and edges of a bulk crystal in our DFT code, 2 runs (3 to 8 atoms): 4 to 8 s each on 16 vCPUs (AMD EPYC, Intel Xeon).", "HSE06 band edges of a bulk crystal in our DFT code, 2 runs (3 to 8 atoms): 5 to 9 s each on 16 vCPUs (AMD EPYC, Intel Xeon).", "r²SCAN+rVV10 relaxation of a slab in our DFT code, 3 runs (54 to 150 atoms): 45 to 491 s each on 16 vCPUs (AMD EPYC, Intel Xeon).", "r²SCAN+rVV10 single point of a slab in our DFT code, 3 runs (54 to 150 atoms): 34 to 192 s each on 16 vCPUs (AMD EPYC, Intel Xeon)."]}